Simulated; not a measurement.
{"material": "R-3c GaBO₃(10-14) on P2₁/c CaTiSiO₅(100)", "family": "junctions of semiconductors and insulators", "design": {"substrate": "CaTiSiO5", "film": "GaBO3", "fit": 1}, "method": "One abrupt interface between two stoichiometric slabs in vacuum, at 0 K, with the film strained to the substrate. Indices are on the axes of each space group's standard setting. Each crystal was relaxed beforehand in r²SCAN+rVV10 in VASP. The learned potential PET-MAD ranked its faces and endings, and with D3 chose the arrangement, and but for magnetic metals and some other magnets set the film's thinning and inner displacements and each slab's far face, which DFT holds as they are. r²SCAN+rVV10 in our DFT code (PAW, 480 eV, dipole correction) relaxed up to 6 Å on each side of the interface, and the same atoms of each slab alone, for up to three pairs of endings. The values are those of the pair with the highest work of separation less the cost of its two cuts, which is the potential's less what the bare slabs gain in DFT. Band edges are those of the unstrained bulk crystals in HSE06, plus any spin–orbit shift from r²SCAN in VASP, lined up by the atoms' potentials in each slab's middle, and followed to the interface along any field there.", "check_against_measurements": {"summary": "The valence offsets were compared with published measurements on 103 pairs, whatever face was measured, and the conduction offsets on 40, many of them derived from measured gaps. They were 0.91 and 0.93 eV off (root mean square). Half of the valence offsets were within 0.38 eV, but 19 missed by over 1 eV, and the worst by 3.9 eV. Sorted afterwards, those with a face that is said to be made neutral by a partly filled plane, or with a warning of a field, did no better than predicting no change, and those with a gap of over 6 eV were about 1.2 eV off. The work and the dipole are unchecked. About a fifth of the library was added after this comparison: most of its magnets, ordered alloys and semimetals, every crystal of over 24 atoms, and those with Pr, Nd or a noble gas.", "properties": {"valence offset": {"bar": "missed, with a mean error in a change of 0.92 eV, against a bar of 0.35 and 1.76 for predicting no change", "least_change_taken_as_resolved": "0.95 eV"}, "conduction offset": {"bar": "missed, with a mean error in a change of 0.70 eV, against a bar of 0.35 and 1.42 for predicting no change", "least_change_taken_as_resolved": "0.95 eV"}}}, "known_limit": "Our DFT code often warns that a k-mesh, which is shifted off Γ, lacks the crystal's symmetry. For 107 bulk crystals with that warning, the HSE06 gaps were within 0.1 eV of VASP's. Its effect on the slabs is untested.", "warnings": ["Only those faces of CaTiSiO₅ that have small cells were tried, so it may have one of lower energy.", "Nothing tests how far the two crystals would react in time, or whether this interface could be grown. Other faces, endings or oxygen contents can give very different values."], "substrate": {"formula": "CaTiSiO5", "space_group": "P2_1/c", "lattice_lengths_A": [6.542, 8.702, 7.012], "face": "(100)", "cells_in_the_ending": 1, "outer_planes_before_relaxing": "O₂, O₂ at 0.5 Å, Ca₂Ti₂Si₂O₂ at 1.1 Å, O₂ at 1.7 Å", "on_the_relaxed_bare_face": "each element's outermost atom lies at a depth of 0.0 Å for O, 0.7 Å for Ca, 1.0 Å for Si and 1.0 Å for Ti", "hse06_gap_eV": 4.74, "r2scan_rvv10_gap_without_spin_orbit_coupling_eV": 3.5, "spin_orbit_coupling_included": false, "bare_ionisation_energy_eV": 8.19, "bare_electron_affinity_eV": 3.45}, "film": {"formula": "GaBO3", "space_group": "R-3c", "lattice_lengths_A": [4.572, 4.572, 14.143], "face": "(10-14)", "cells_in_the_ending": 1, "outer_planes_before_relaxing": "O₂, Ga₂B₂O₂ at 0.8 Å, O₂ at 1.6 Å, O₂ at 2.6 Å", "on_the_relaxed_bare_face": "each element's outermost atom lies at a depth of 0.0 Å for O, 0.7 Å for B and 0.9 Å for Ga", "note": "The lattice lengths are the unstrained crystal's, and the bare levels the strained film's.", "hse06_gap_eV": 6.31, "r2scan_rvv10_gap_without_spin_orbit_coupling_eV": 5.06, "spin_orbit_coupling_included": true, "bare_ionisation_energy_eV": 9.47, "bare_electron_affinity_eV": 3.16}, "fit": "2 cells of GaBO₃(10-14) on 1 of CaTiSiO₅(100), with [20-2-1] along [001], in 61.0 Å² and 268 atoms; the film is strained by −0.9% and −4.8% in the plane and +2.5% along its normal", "values": {"valence_offset_eV": 0.05, "conduction_offset_eV": 1.62, "work_of_separation_J_per_m2": 1.11, "shortest_distance_across_A": 1.93, "interface_dipole_eV": 1.32, "alignment": "between types I and II, as the two valence edges are nearly level"}, "standard_errors": {"valence_offset_eV": 0.01, "conduction_offset_eV": 0.01, "interface_dipole_eV": 0.01}, "definitions": {"valence_offset_eV": "The film's valence edge less the substrate's.", "conduction_offset_eV": "The film's conduction edge less the substrate's.", "work_of_separation_J_per_m2": "The energy to part the interface into two relaxed slabs, with the film still strained.", "shortest_distance_across_A": "The shortest distance between an atom of the substrate and one of the film.", "interface_dipole_eV": "How far joining raises the film's levels against the substrate's, from where a common vacuum level puts them.", "standard_errors": "Rough allowances for tied endings, a field in a slab, charge in r²SCAN's bands or a semimetal's gap on the k-mesh. They aren't statistical, and leave out the method's own error."}, "search": ["the learned potential PET-MAD, with D3's dispersion, relaxed 32 placings of 2 pairs of endings, and has a work of separation of 1.07 J/m² for this one", "CaTiSiO₅ ends, before relaxing and in one cell of its face, in O₂, O₂ at 0.5 Å, Ca₂Ti₂Si₂O₂ at 1.1 Å, O₂ at 1.7 Å", "GaBO₃ ends, before relaxing and in one cell of its face, in O₂, Ga₂B₂O₂ at 0.8 Å, O₂ at 1.6 Å, O₂ at 2.6 Å"], "other_endings": ["in the same DFT with CaTiSiO₅ ending in another arrangement of the same planes, which ranks 0.00 J/m² behind: valence offset +0.07 eV, conduction offset +1.64 eV, dipole +1.33 eV and work of separation 1.11 J/m², with a bare ionisation energy of 8.20 eV for CaTiSiO₅ and Ga–O nearest across (its joined cell's furthest atom, of O, moved 0.57 Å)", "another pair of endings ties with the first, in this ranking or in the potential's alone, so its values could have come first"], "bonding": "shortest distance across 1.93 Å (Ga–O, the film's atom first); contacts within 1.17 times their covalent radii and 0.7 Å of both atoms' shortest: Ga–O 3.3 per nm² at 1.93 Å, O–Ca 3.3 per nm² at 2.43 Å", "structure": {"cell_A": [[7.012, 0.0, 0.0], [0.0, 8.702, 0.0], [0.0, 0.0, 56.0]], "symbols": "O O O O O O Ca Ca Ti Ti Si Si O O O O O O O O Si Si Ti Ti Ca Ca O O O O O O O O O O O O Ca Ca Ti Ti Si Si O O O O O O O O Si Si Ca Ca Ti Ti O O O O O O O O O O O O Ca Ca Ti Ti Si Si O O O O O O O O Si Si Ca Ca Ti Ti O O O O O O O O O O O O Ca Ca Ti Ti Si Si O O O O O O O O Si Si Ca Ca Ti Ti O O O O O O O O Ga Ga B B O O O O O O Ga Ga B B O O O O O O Ga Ga B B O O O O O O Ga Ga B B O O O O O O Ga Ga B B O O O O O O Ga Ga B B O O O O O O Ga Ga B B O O O O O O Ga Ga B B O O O O O O Ga Ga B B O O O O O O Ga Ga B B O O O O O O Ga Ga B B O O O O O O Ga Ga B B O O O O O O Ga Ga B B O O O O O O Ga Ga B B O O O O", "substrate_atoms": 128, "positions_from_the_learned_potential_A": [[3.71, 2.79, 6.97], [0.2, 1.56, 6.97], [2.37, 8.45, 7.41], [5.87, 4.6, 7.41], [4.67, 7.09, 7.51], [1.17, 5.97, 7.51], [1.31, 3.52, 7.69], [4.82, 0.83, 7.69], [2.82, 6.72, 8.02], [6.33, 6.34, 8.02], [4.53, 3.77, 7.92], [1.03, 0.58, 7.92], [6.96, 8.19, 8.53], [3.45, 4.87, 8.52], [5.18, 2.78, 9.08], [1.67, 1.57, 9.08], [6.14, 5.95, 9.82], [2.63, 7.11, 9.82], [4.49, 0.31, 10.24], [0.98, 4.04, 10.24], [6.8, 4.91, 10.93], [3.29, 8.15, 10.93], [1.52, 2.19, 10.87], [5.03, 2.16, 10.87], [3.28, 5.02, 10.92], [6.79, 8.03, 10.92], [6.76, 1.56, 10.96], [3.25, 2.79, 10.95], [2.07, 0.33, 11.53], [5.58, 4.02, 11.53], [0.41, 5.95, 12.01], [3.92, 7.1, 12.01], [1.29, 2.75, 12.8], [4.8, 1.6, 12.8], [6.66, 8.37, 13.28], [3.15, 4.68, 13.28], [1.95, 7.15, 13.9], [5.46, 5.91, 13.9], [5.47, 3.65, 13.9], [1.97, 0.7, 13.9], [0.2, 6.53, 13.9], [3.71, 6.52, 13.9], [1.95, 3.76, 13.9], [5.46, 0.59, 13.9], [4.26, 8.37, 14.52], [0.75, 4.68, 14.52], [2.6, 2.75, 15.01], [6.11, 1.6, 15.01], [3.49, 5.95, 15.79], [6.99, 7.1, 15.79], [1.84, 0.33, 16.28], [5.34, 4.02, 16.28], [4.14, 4.95, 16.9], [0.64, 8.11, 16.9], [0.62, 5.05, 16.9], [4.13, 8.0, 16.9], [5.89, 2.17, 16.9], [2.38, 2.18, 16.9], [4.14, 1.56, 16.9], [0.63, 2.79, 16.9], [6.45, 0.33, 17.52], [2.94, 4.02, 17.52], [4.8, 5.95, 18.0], [1.3, 7.1, 18.0], [5.68, 2.75, 18.79], [2.17, 1.6, 18.79], [4.03, 8.37, 19.28], [0.53, 4.68, 19.28], [6.34, 7.15, 19.89], [2.84, 5.91, 19.89], [2.85, 3.65, 19.89], [6.36, 0.7, 19.89], [4.6, 6.53, 19.89], [1.09, 6.52, 19.89], [6.34, 3.76, 19.9], [2.83, 0.59, 19.9], [1.64, 8.37, 20.52], [5.14, 4.68, 20.52], [6.99, 2.75, 21.01], [3.49, 1.6, 21.01], [0.87, 5.95, 21.78], [4.37, 7.1, 21.78], [6.23, 0.33, 22.27], [2.72, 4.02, 22.27], [1.52, 4.95, 22.89], [5.03, 8.11, 22.89], [5.01, 5.05, 22.9], [1.51, 8.0, 22.9], [3.27, 2.17, 22.89], [6.77, 2.18, 22.89], [1.52, 1.56, 22.9], [5.02, 2.79, 22.9], [3.83, 0.33, 23.51], [0.32, 4.02, 23.51], [2.18, 5.95, 24.0], [5.69, 7.1, 24.0], [3.04, 2.73, 24.78], [6.55, 1.62, 24.77], [1.42, 8.45, 25.38], [4.93, 4.61, 25.38], [3.72, 7.11, 25.8], [0.21, 5.95, 25.8], [0.16, 3.73, 25.86], [3.67, 0.63, 25.86], [1.96, 6.48, 25.92], [5.47, 6.58, 25.92], [3.68, 3.71, 25.91], [0.17, 0.64, 25.91], [5.99, 8.42, 26.55], [2.49, 4.63, 26.55], [4.18, 2.56, 27.01], [0.67, 1.79, 27.01], [5.34, 6.05, 27.72], [1.83, 7.01, 27.73], [3.57, 0.29, 28.36], [0.06, 4.06, 28.36], [5.79, 4.96, 28.87], [2.28, 8.09, 28.87], [2.33, 5.03, 29.08], [5.84, 8.02, 29.08], [0.56, 2.16, 28.88], [4.06, 2.2, 28.88], [5.79, 1.69, 29.4], [2.28, 2.66, 29.4], [0.99, 0.35, 29.07], [4.49, 4.01, 29.07], [6.02, 5.96, 30.09], [2.51, 7.1, 30.09], [5.41, 7.97, 49.03], [1.9, 0.72, 49.03], [2.69, 2.1, 48.08], [6.2, 2.25, 48.08], [1.0, 0.06, 48.3], [4.5, 8.64, 48.3], [0.97, 7.39, 48.32], [4.48, 1.31, 48.32], [0.08, 0.69, 47.43], [3.59, 8.01, 47.43], [2.43, 1.5, 46.25], [5.94, 7.2, 46.25], [6.81, 0.02, 45.52], [3.3, 8.67, 45.52], [5.04, 2.19, 45.46], [1.54, 2.16, 45.46], [5.04, 0.83, 45.52], [1.54, 7.86, 45.51], [4.15, 7.19, 44.67], [0.65, 1.51, 44.66], [6.5, 8.03, 43.61], [2.99, 0.67, 43.61], [3.86, 2.17, 42.79], [0.36, 2.17, 42.79], [2.11, 0.01, 42.79], [5.61, 8.69, 42.8], [2.11, 7.36, 42.79], [5.61, 1.34, 42.8], [1.22, 0.67, 41.97], [4.73, 8.03, 41.97], [3.57, 1.5, 40.91], [0.06, 7.19, 40.91], [0.94, 8.7, 40.09], [4.44, 8.7, 40.09], [6.2, 2.19, 40.09], [2.69, 2.16, 40.1], [6.2, 0.84, 40.09], [2.69, 7.87, 40.1], [5.31, 7.19, 39.27], [1.81, 1.51, 39.27], [0.64, 8.03, 38.21], [4.15, 0.67, 38.21], [5.02, 2.17, 37.39], [1.52, 2.17, 37.39], [3.27, 0.01, 37.38], [6.77, 8.69, 37.39], [3.27, 7.36, 37.38], [6.77, 1.34, 37.4], [2.39, 0.67, 36.57], [5.89, 8.03, 36.57], [4.74, 1.5, 35.51], [1.21, 7.19, 35.51], [2.08, 8.67, 34.69], [5.6, 8.69, 34.68], [0.35, 2.19, 34.72], [3.85, 2.16, 34.72], [0.34, 0.84, 34.66], [3.84, 7.87, 34.67], [6.45, 7.18, 33.88], [2.96, 1.49, 33.92], [1.78, 8.06, 32.77], [5.29, 0.73, 32.8], [6.18, 6.47, 31.95], [2.67, 6.59, 31.95], [4.43, 0.08, 31.93], [0.85, 8.67, 31.94], [4.43, 7.43, 31.94], [0.91, 1.33, 31.85], [3.59, 0.78, 31.1], [6.91, 8.04, 31.25], [5.41, 3.62, 49.03], [1.9, 5.07, 49.03], [2.69, 6.45, 48.08], [6.2, 6.6, 48.08], [1.0, 4.41, 48.3], [4.5, 4.28, 48.3], [0.97, 3.04, 48.32], [4.48, 5.66, 48.32], [0.08, 5.04, 47.43], [3.59, 3.66, 47.43], [2.43, 5.85, 46.25], [5.94, 2.85, 46.25], [6.81, 4.37, 45.52], [3.3, 4.32, 45.52], [5.04, 6.54, 45.46], [1.54, 6.51, 45.46], [5.04, 5.18, 45.52], [1.54, 3.51, 45.51], [4.15, 2.84, 44.67], [0.65, 5.86, 44.66], [6.5, 3.67, 43.61], [2.99, 5.02, 43.61], [3.86, 6.52, 42.79], [0.36, 6.53, 42.79], [2.11, 4.36, 42.79], [5.61, 4.34, 42.8], [2.11, 3.01, 42.79], [5.61, 5.69, 42.8], [1.22, 5.02, 41.97], [4.73, 3.68, 41.97], [3.57, 5.85, 40.91], [0.06, 2.84, 40.91], [0.94, 4.35, 40.09], [4.44, 4.35, 40.09], [6.2, 6.54, 40.09], [2.69, 6.51, 40.1], [6.2, 5.19, 40.09], [2.69, 3.52, 40.1], [5.31, 2.84, 39.27], [1.81, 5.86, 39.27], [0.64, 3.67, 38.21], [4.15, 5.02, 38.21], [5.02, 6.52, 37.39], [1.52, 6.53, 37.39], [3.27, 4.36, 37.38], [6.77, 4.34, 37.39], [3.27, 3.01, 37.38], [6.77, 5.69, 37.4], [2.39, 5.02, 36.57], [5.89, 3.68, 36.57], [4.72, 5.86, 35.51], [1.24, 2.85, 35.51], [2.09, 4.36, 34.68], [5.58, 4.38, 34.69], [0.33, 6.54, 34.69], [3.83, 6.51, 34.69], [0.34, 5.18, 34.68], [3.85, 3.51, 34.66], [6.46, 2.86, 33.92], [2.94, 5.87, 33.88], [1.79, 3.62, 32.8], [5.29, 4.99, 32.77], [6.19, 2.27, 32.12], [2.68, 2.08, 32.12], [4.35, 4.38, 31.94], [0.93, 4.27, 31.93], [4.42, 3.02, 31.84], [0.93, 5.63, 31.94], [3.4, 5.01, 31.25], [0.09, 3.57, 31.1]], "relaxed_positions_A": [[3.71, 2.79, 6.97], [0.2, 1.56, 6.97], [2.37, 8.45, 7.41], [5.87, 4.6, 7.41], [4.67, 7.09, 7.51], [1.17, 5.97, 7.51], [1.31, 3.52, 7.69], [4.82, 0.83, 7.69], [2.82, 6.72, 8.02], [6.33, 6.34, 8.02], [4.53, 3.77, 7.92], [1.03, 0.58, 7.92], [6.96, 8.19, 8.53], [3.45, 4.87, 8.52], [5.18, 2.78, 9.08], [1.67, 1.57, 9.08], [6.14, 5.95, 9.82], [2.63, 7.11, 9.82], [4.49, 0.31, 10.24], [0.98, 4.04, 10.24], [6.8, 4.91, 10.93], [3.29, 8.15, 10.93], [1.52, 2.19, 10.87], [5.03, 2.16, 10.87], [3.28, 5.02, 10.92], [6.79, 8.03, 10.92], [6.76, 1.56, 10.96], [3.25, 2.79, 10.95], [2.07, 0.33, 11.53], [5.58, 4.02, 11.53], [0.41, 5.95, 12.01], [3.92, 7.1, 12.01], [1.29, 2.75, 12.8], [4.8, 1.6, 12.8], [6.66, 8.37, 13.28], [3.15, 4.68, 13.28], [1.95, 7.15, 13.9], [5.46, 5.91, 13.9], [5.47, 3.65, 13.9], [1.97, 0.7, 13.9], [0.2, 6.53, 13.9], [3.71, 6.52, 13.9], [1.95, 3.76, 13.9], [5.46, 0.59, 13.9], [4.26, 8.37, 14.52], [0.75, 4.68, 14.52], [2.6, 2.75, 15.01], [6.11, 1.6, 15.01], [3.49, 5.95, 15.79], [6.99, 7.1, 15.79], [1.84, 0.33, 16.28], [5.34, 4.02, 16.28], [4.14, 4.95, 16.9], [0.64, 8.11, 16.9], [0.62, 5.05, 16.9], [4.13, 8.0, 16.9], [5.89, 2.17, 16.9], [2.38, 2.18, 16.9], [4.14, 1.56, 16.9], [0.63, 2.79, 16.9], [6.45, 0.33, 17.52], [2.94, 4.02, 17.52], [4.8, 5.95, 18.0], [1.3, 7.1, 18.0], [5.68, 2.75, 18.79], [2.17, 1.6, 18.79], [4.03, 8.37, 19.28], [0.53, 4.68, 19.28], [6.34, 7.15, 19.89], [2.84, 5.91, 19.89], [2.85, 3.65, 19.89], [6.36, 0.7, 19.89], [4.6, 6.53, 19.89], [1.09, 6.52, 19.89], [6.34, 3.76, 19.9], [2.83, 0.59, 19.9], [1.64, 8.37, 20.52], [5.14, 4.68, 20.52], [6.99, 2.75, 21.01], [3.49, 1.6, 21.01], [0.87, 5.95, 21.78], [4.37, 7.1, 21.78], [6.23, 0.33, 22.27], [2.72, 4.02, 22.27], [1.52, 4.95, 22.89], [5.03, 8.11, 22.89], [5.01, 5.05, 22.9], [1.51, 8.0, 22.9], [3.27, 2.17, 22.89], [6.77, 2.18, 22.89], [1.52, 1.56, 22.9], [5.02, 2.79, 22.9], [3.83, 0.33, 23.51], [0.32, 4.02, 23.51], [2.18, 5.95, 24.0], [5.69, 7.1, 24.0], [3.05, 2.73, 24.78], [6.56, 1.62, 24.78], [1.42, 8.44, 25.38], [4.93, 4.61, 25.38], [3.72, 7.11, 25.82], [0.22, 5.94, 25.82], [0.17, 3.72, 25.86], [3.68, 0.63, 25.86], [1.98, 6.48, 25.92], [5.48, 6.57, 25.92], [3.68, 3.71, 25.92], [0.18, 0.64, 25.92], [5.99, 8.43, 26.55], [2.49, 4.63, 26.55], [4.18, 2.57, 27.03], [0.68, 1.78, 27.03], [5.35, 6.05, 27.73], [1.84, 7.0, 27.73], [3.56, 0.29, 28.36], [0.05, 4.06, 28.36], [5.79, 4.97, 28.88], [2.28, 8.09, 28.88], [2.33, 5.03, 29.07], [5.84, 8.02, 29.07], [0.56, 2.15, 28.89], [4.06, 2.2, 28.89], [5.79, 1.69, 29.42], [2.29, 2.66, 29.42], [0.98, 0.34, 29.08], [4.49, 4.01, 29.08], [6.02, 5.95, 30.1], [2.51, 7.1, 30.1], [5.41, 7.97, 49.02], [1.9, 0.72, 49.02], [2.69, 2.1, 48.08], [6.2, 2.25, 48.07], [0.99, 0.06, 48.3], [4.5, 8.64, 48.3], [0.97, 7.39, 48.31], [4.47, 1.31, 48.31], [0.08, 0.69, 47.42], [3.59, 8.01, 47.42], [2.43, 1.5, 46.25], [5.94, 7.2, 46.25], [6.81, 0.02, 45.51], [3.3, 8.67, 45.51], [5.04, 2.19, 45.46], [1.54, 2.16, 45.46], [5.04, 0.83, 45.51], [1.54, 7.86, 45.51], [4.15, 7.19, 44.66], [0.65, 1.51, 44.66], [6.5, 8.03, 43.61], [2.99, 0.67, 43.61], [3.86, 2.17, 42.79], [0.36, 2.17, 42.79], [2.11, 0.01, 42.79], [5.61, 8.69, 42.8], [2.11, 7.36, 42.79], [5.61, 1.34, 42.8], [1.22, 0.67, 41.97], [4.73, 8.04, 41.97], [3.57, 1.5, 40.9], [0.06, 7.19, 40.9], [0.94, 8.7, 40.09], [4.44, 8.7, 40.09], [6.2, 2.19, 40.08], [2.68, 2.16, 40.09], [6.2, 0.84, 40.08], [2.69, 7.87, 40.09], [5.31, 7.19, 39.26], [1.81, 1.51, 39.27], [0.64, 8.03, 38.2], [4.15, 0.67, 38.2], [5.02, 2.17, 37.38], [1.52, 2.17, 37.38], [3.27, 0.01, 37.38], [6.77, 8.69, 37.39], [3.27, 7.36, 37.38], [6.77, 1.34, 37.39], [2.38, 0.67, 36.56], [5.89, 8.04, 36.56], [4.74, 1.5, 35.51], [1.21, 7.19, 35.51], [2.08, 8.67, 34.68], [5.6, 8.69, 34.67], [0.35, 2.19, 34.72], [3.85, 2.16, 34.72], [0.34, 0.84, 34.67], [3.84, 7.87, 34.68], [6.45, 7.18, 33.89], [2.96, 1.49, 33.92], [1.78, 8.07, 32.78], [5.3, 0.73, 32.81], [6.18, 6.47, 31.95], [2.68, 6.59, 31.95], [4.43, 0.08, 31.94], [0.85, 8.67, 31.94], [4.44, 7.42, 31.95], [0.91, 1.34, 31.85], [3.58, 0.77, 31.12], [6.91, 8.04, 31.25], [5.41, 3.62, 49.02], [1.9, 5.07, 49.02], [2.69, 6.45, 48.08], [6.2, 6.6, 48.07], [0.99, 4.41, 48.3], [4.5, 4.28, 48.3], [0.97, 3.04, 48.31], [4.47, 5.66, 48.31], [0.08, 5.04, 47.42], [3.59, 3.66, 47.42], [2.43, 5.85, 46.25], [5.94, 2.85, 46.25], [6.81, 4.37, 45.51], [3.3, 4.32, 45.51], [5.04, 6.54, 45.46], [1.54, 6.51, 45.46], [5.04, 5.18, 45.51], [1.54, 3.51, 45.51], [4.15, 2.84, 44.66], [0.65, 5.86, 44.66], [6.5, 3.68, 43.61], [2.99, 5.02, 43.61], [3.86, 6.52, 42.79], [0.36, 6.53, 42.79], [2.11, 4.36, 42.79], [5.61, 4.34, 42.8], [2.11, 3.01, 42.79], [5.61, 5.69, 42.8], [1.22, 5.02, 41.97], [4.73, 3.68, 41.97], [3.57, 5.85, 40.9], [0.06, 2.84, 40.9], [0.94, 4.35, 40.09], [4.44, 4.35, 40.09], [6.2, 6.54, 40.08], [2.68, 6.51, 40.09], [6.2, 5.19, 40.08], [2.69, 3.52, 40.09], [5.31, 2.84, 39.26], [1.81, 5.86, 39.27], [0.64, 3.68, 38.2], [4.15, 5.02, 38.2], [5.02, 6.52, 37.38], [1.52, 6.53, 37.38], [3.27, 4.36, 37.38], [6.77, 4.34, 37.39], [3.27, 3.01, 37.38], [6.77, 5.69, 37.39], [2.38, 5.02, 36.56], [5.89, 3.68, 36.56], [4.72, 5.86, 35.51], [1.23, 2.85, 35.52], [2.09, 4.36, 34.67], [5.58, 4.38, 34.68], [0.33, 6.54, 34.69], [3.83, 6.51, 34.69], [0.34, 5.18, 34.68], [3.85, 3.51, 34.67], [6.46, 2.86, 33.92], [2.94, 5.87, 33.89], [1.79, 3.62, 32.81], [5.29, 4.99, 32.78], [6.19, 2.26, 32.12], [2.69, 2.09, 32.12], [4.36, 4.38, 31.94], [0.92, 4.27, 31.94], [4.42, 3.01, 31.85], [0.93, 5.63, 31.95], [3.41, 5.02, 31.25], [0.07, 3.58, 31.12]], "largest_force_eV_per_A": 0.062}, "run_times": ["structure search with the learned potential PET-MAD and D3 (268 atoms): 1,184 s on 16 vCPUs (AMD EPYC).", "r²SCAN+rVV10 potentials and edges of a bulk crystal in our DFT code, 2 runs (10 to 32 atoms): 4 to 12 s each on 16 vCPUs (AMD EPYC).", "HSE06 band edges of a bulk crystal in our DFT code (32 atoms): 13 s on 60 vCPUs (AMD EPYC).", "HSE06 band edges of a bulk crystal in our DFT code (10 atoms): 15 s on 16 vCPUs (Intel Xeon).", "r²SCAN+rVV10 relaxation of a slab in our DFT code, 5 runs (128 to 268 atoms): 62 to 573 s each on 16 vCPUs (AMD EPYC).", "r²SCAN+rVV10 single point of a slab in our DFT code, 2 runs (268 atoms): 314 to 334 s each on 60 vCPUs (AMD EPYC).", "r²SCAN+rVV10 single point of a slab in our DFT code, 3 runs (128 to 140 atoms): 106 to 129 s each on 16 vCPUs (AMD EPYC, Intel Xeon)."]}